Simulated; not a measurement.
{"subject": "How a conductor's surface scatters electrons", "conductor": "MoSi2 (C11b)", "axes_of_its_indices_A_and_degrees": [3.202, 3.202, 7.818, 90.0, 90.0, 90.0], "face": "MoSi2(110)", "its_state": "about 16 O atoms on each nm², laid at random and annealed", "cell's_area_A2": 141.6, "method": "Reflections of Bloch states by plane-wave PAW DFT, on structures relaxed in r²SCAN.", "no_result": {"r²SCAN": "The cell is too narrow for this Fermi surface, as uniform scattering among the states that it can join would lose only 0.42 of the drift.", "PBEsol": "The cell is too narrow for this Fermi surface, as uniform scattering among the states that it can join would lose only 0.47 of the drift.", "LAK": "The cell is too narrow for this Fermi surface, as uniform scattering among the states that it can join would lose only 0.39 of the drift."}, "our_tests": "Wider cells didn't settle this. In r²SCAN, in six cells of MoSi2(110) with 1.5 to 3.1 times the usual area, uniform scattering would still lose only 0.46 to 0.76 of the drift. One adsorbed O's cross-section scattered between 23 and 51 Å² in them, each with a mesh's error of 16 to 31%, against 9 Å² in the usual cell.", "run_times": ["r²SCAN relaxation of a face in the DFT code (120 atoms): 10 s on one H200.", "r²SCAN Fermi surface of the perfect crystal (3 atoms): 7 s on 16 vCPUs (AMD EPYC).", "PBEsol Fermi surface of the perfect crystal (3 atoms): 6 s on 16 vCPUs (AMD EPYC).", "anneals by molecular dynamics, and relaxations with a learned potential, and not DFT (143 atoms): 193 s on one shared H100.", "r²SCAN relaxation of a face in the DFT code, 2 runs (143 atoms): 262 to 275 s each on 32 vCPUs (AMD EPYC).", "r²SCAN reflections at a slab's faces in the DFT code, 2 runs (264 to 310 atoms): 516 to 667 s each on one H200.", "PBEsol reflections at a slab's faces in the DFT code, 2 runs (264 to 310 atoms): 513 to 676 s each on one H200.", "LAK Fermi surface of the perfect crystal (3 atoms): 10 s on 16 vCPUs (AMD EPYC).", "LAK reflections at a slab's faces in the DFT code, 2 runs (264 to 310 atoms): 537 to 679 s each on one H200."]}